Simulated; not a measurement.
{"subject": "Diffusion of Al's own atoms along the Σ3 (112)[1-10] symmetric tilt boundary of Al (fcc)", "series": ["Solutes and the host's own atoms diffusing along the Σ3 (112)[1-10] symmetric tilt boundary of Al (fcc), in which the moving element changes", "Diffusion of the host's own atoms along grain boundaries of Al (fcc), in which the boundary changes", "Diffusion of the host's own atoms along the Σ3 (112)[1-10] symmetric tilt boundary of metals, in which the host changes"], "method": "Plane-wave PAW r²SCAN, at a cutoff of 300 eV, with no spin–orbit coupling, zero-point energy, tunnelling or entropy. The periodic cell has 128 sites and one defect, 8.9 Å from its images. Its size is fixed, as are the atoms at its second boundary, 13.4 Å away. The perfect crystal's cell has 108 sites, and meshes that are about as dense. A learned potential proposed the defect's forms and the hops between them, some of several atoms at once, within about 4.5 Å of the boundary. An optimiser of ours then relaxed on r²SCAN's forces the forms that might be lowest, and the forms and saddles of the lowest routes, aiming at 0.03 eV/Å, on 4 k-points and with a Gaussian smearing of 0.25 eV. Those runs had no spin. Hops in which atoms pass from site to site in a ring round the cell were left out. Each relaxed hop was traced from end to end, in steps that move no atom by more than about 1 Å, so a short one may have no points but its ends and its top. No frequencies were calculated. Each energy is a single point on 26 k-points, with a search for lower electronic states, extrapolated from a smearing of 0.15 eV. There the program solves a few k-points and interpolates to the rest, and the search's trials take a coarser mesh. The other methods are such single points on r²SCAN's deciding structures, on 26 k-points, scaled to their own volume of Al: PBEsol (300 eV, lengths × 1.0048) and RPBE (300 eV, lengths × 1.0177). Lengths, charges and moments are r²SCAN's. A route is a chain of hops that carries the defect on without end, at least partly along the named direction, and its migration barrier is its highest point over that defect's lowest form. An activation energy adds the cost of forming that defect, with the host's atoms taken from or given to the perfect crystal.", "known_errors": "In random cases without a gap, a second search, twice as hard and on another potential, changed the easiest direction's value by 0.03 eV on average (2% of the mean value), and by over 0.1 eV in 4 of 32, and the other direction's by 0.02 eV on average (1% of the mean value), and by over 0.1 eV in 3 of 32. In tests, mostly of metals' grain boundaries, a new search in a cell of about twice the area changed the easiest direction's value by 0.15 eV on average (8% of the mean value), and by over 0.1 eV in 7 of 12, and the other direction's by 0.13 eV on average (6% of the mean value), and by over 0.1 eV in 3 of 11. One ordered boundary or interface at 0 K isn't a real one, which is more disordered and has many routes.", "lab_check": "This sort missed its lab check, of activation energies in metals. Differences between guests in one metal were off by 0.41 eV, or 148% of their measured size. Differences between metals' self-diffusion were off by 0.50 eV, or 54% of their measured size. Most guests' measurements are of the triple product, which includes segregation, and were compared with the route's top over the guest in the perfect crystal. The median of three of our higher-energy boundaries stood for a polycrystal. Each was taken in its easiest direction, though a real polycrystal needs the harder ones too.", "clean_boundary": {"method": "r²SCAN", "crystal": "fcc", "sigma": 3, "disorientation_deg": 60.0, "energy_J_m2": 0.508, "excess_volume_A": 0.34, "work_of_separation_J_m2": 1.65, "roomiest_hole_radius_A": 2.2, "roomiest_hole_radius_in_the_bulk_A": 2.0, "repeat_in_coincidence_cells": 1, "found_by": "A search of 2,424 trials on interatomic potentials, ranked by the learned PET-MAD, varied the grains' slide, the boundary's number of atoms and its repeat, at the crystal's composition. r²SCAN relaxed the lowest candidates, and this is the lowest of those that ended soundly, or the simplest that ties with it."}, "in_the_perfect_crystal": [{"defect": "the Al vacancy", "searched": {"PET-MAD": {"starts": 5, "forms": 1, "paths": 1}, "r²SCAN": {"forms": 1, "paths": 1}}, "forms": [{"form": "A", "emptiest_Al_site_before_it_was_emptied": {"neighbours_A": {"Al": [2.82, 2.82, 2.82, 2.82, 2.82, 2.82, 2.82, 2.82, 2.82, 2.82, 2.82, 2.82]}, "next_atom_beyond_those_A": 3.99, "Voronoi_volume_A3": 15.9}, "nearest_atom_to_that_site_now_A": 2.78, "over_the_lowest_form_eV": {"r²SCAN": 0.0}}], "formation_energy_eV": {"r²SCAN": 0.74, "PBEsol": 0.76, "RPBE": 0.65}, "main_hops": [{"hop": 1, "between_forms": ["A", "A"], "atoms_that_move_A": [["Al", 2.74]], "Al_at_the_top": {"neighbours_A": {"Al": [2.58, 2.59, 2.59, 2.59, 3.06, 3.06, 3.06, 3.06]}, "next_atom_beyond_those_A": 3.7, "Voronoi_volume_A3": 19.9}, "top_over_its_two_ends_eV": {"r²SCAN": [0.77, 0.77]}, "top_over_the_lowest_form_eV": {"r²SCAN": 0.77}}], "lowest_route_in_any_direction": {"hops_in_a_repeat": 1, "repeat_A": 2.83, "highest_hop": 1, "migration_barrier_eV": {"r²SCAN": 0.77, "PBEsol": 0.63, "RPBE": 0.6}}}, {"defect": "the Al interstitial", "searched": {"PET-MAD": {"starts": 32, "forms": 1, "paths": 62}, "r²SCAN": {"forms": 1, "paths": 1, "further_tops_looked_at": 1}}, "forms": [{"form": "A", "Al_atom_farthest_off_a_site": {"neighbours_A": {"Al": [2.35, 2.48, 2.49, 2.49, 2.49, 2.78, 2.93, 2.93, 2.94, 2.95]}, "next_atom_beyond_those_A": 4.03, "Voronoi_volume_A3": 14.0, "from_the_nearest_Al_site_A": 1.18}, "host_atoms_well_off_their_sites": 2, "over_the_lowest_form_eV": {"r²SCAN": 0.0}}], "formation_energy_eV": {"r²SCAN": 3.59, "PBEsol": 3.03, "RPBE": 2.84}, "main_hops": [{"hop": 1, "between_forms": ["A", "A"], "atoms_that_move_A": [["Al", 1.16], ["Al", 0.9], ["Al", 0.9]], "Al_at_the_top": {"neighbours_A": {"Al": [2.39, 2.39, 2.47, 2.47, 2.58, 2.58, 2.87, 2.88]}, "next_atom_beyond_those_A": 3.49, "Voronoi_volume_A3": 14.0}, "top_over_its_two_ends_eV": {"r²SCAN": [0.14, 0.14]}, "top_over_the_lowest_form_eV": {"r²SCAN": 0.14}}], "lowest_route_in_any_direction": {"hops_in_a_repeat": 2, "repeat_A": 3.99, "highest_hop": 1, "migration_barrier_eV": {"r²SCAN": 0.14, "PBEsol": 0.11, "RPBE": 0.11}}}], "at_the_boundary": [{"defect": "the Al vacancy", "searched": {"PET-MAD": {"starts": 42, "forms": 12, "paths": 51}, "r²SCAN": {"forms": 10, "paths": 6, "further_tops_looked_at": 4}}, "forms": [{"form": "A", "emptiest_Al_site_before_it_was_emptied": {"height_A": 1.68, "neighbours_A": {"Al": [2.7, 2.7, 2.75, 2.75, 2.76, 2.77, 2.77, 2.81, 2.81, 2.82, 2.82]}, "next_atom_beyond_those_A": 3.82, "Voronoi_volume_A3": 15.6}, "nearest_atom_to_that_site_now_A": 2.57, "over_the_lowest_form_eV": {"r²SCAN": 0.0}}, {"form": "B", "emptiest_Al_site_before_it_was_emptied": {"height_A": 2.91, "neighbours_A": {"Al": [2.79, 2.79, 2.8, 2.8, 2.81, 2.81, 2.81, 2.82, 2.82, 2.83, 2.83, 2.92]}, "next_atom_beyond_those_A": 3.97, "Voronoi_volume_A3": 15.9}, "nearest_atom_to_that_site_now_A": 2.71, "over_the_lowest_form_eV": {"r²SCAN": 0.11}}, {"form": "C", "emptiest_Al_site_before_it_was_emptied": {"height_A": 2.2, "neighbours_A": {"Al": [2.77, 2.77, 2.82, 2.82, 2.82, 2.82, 2.85, 2.92, 2.92, 2.99, 3.14]}, "next_atom_beyond_those_A": 3.69, "Voronoi_volume_A3": 17.8}, "nearest_atom_to_that_site_now_A": 2.71, "over_the_lowest_form_eV": {"r²SCAN": 0.12}}, {"form": "D", "emptiest_Al_site_before_it_was_emptied": {"height_A": 0.5, "neighbours_A": {"Al": [2.7, 2.7, 2.78, 2.79, 2.79, 2.8, 2.8, 2.82, 2.82, 3.14, 3.14]}, "next_atom_beyond_those_A": 3.92, "Voronoi_volume_A3": 17.1}, "nearest_atom_to_that_site_now_A": 2.59, "over_the_lowest_form_eV": {"r²SCAN": 0.12}}, {"form": "E", "emptiest_Al_site_before_it_was_emptied": {"height_A": 2.07, "neighbours_A": {"Al": [2.78, 2.79, 2.81, 2.81, 2.81, 2.82, 2.82, 2.83, 2.83, 2.84, 2.84]}, "next_atom_beyond_those_A": 3.96, "Voronoi_volume_A3": 16.7}, "nearest_atom_to_that_site_now_A": 2.75, "over_the_lowest_form_eV": {"r²SCAN": 0.13}}, {"form": "F", "emptiest_Al_site_before_it_was_emptied": {"height_A": 0.65, "neighbours_A": {"Al": [2.79, 2.81, 2.81, 2.82, 2.82, 2.82, 2.82, 2.85, 2.86, 2.86, 3.14]}, "next_atom_beyond_those_A": 3.97, "Voronoi_volume_A3": 17.3}, "nearest_atom_to_that_site_now_A": 2.68, "over_the_lowest_form_eV": {"r²SCAN": 0.15}}, {"form": "G", "emptiest_Al_site_before_it_was_emptied": {"height_A": 1.14, "neighbours_A": {"Al": [2.8, 2.8, 2.82, 2.82, 2.82, 2.82, 2.84, 2.84, 2.9, 2.9, 2.92]}, "next_atom_beyond_those_A": 3.69, "Voronoi_volume_A3": 17.3}, "nearest_atom_to_that_site_now_A": 2.73, "over_the_lowest_form_eV": {"r²SCAN": 0.15}}, {"form": "H", "emptiest_Al_site_before_it_was_emptied": {"height_A": 4.05, "neighbours_A": {"Al": [2.75, 2.75, 2.79, 2.79, 2.79, 2.8, 2.8, 2.82, 2.82, 2.86, 2.86, 2.99]}, "next_atom_beyond_those_A": 3.94, "Voronoi_volume_A3": 15.8}, "nearest_atom_to_that_site_now_A": 2.66, "over_the_lowest_form_eV": {"r²SCAN": 0.17}}], "formation_energy_eV": {"r²SCAN": 0.59, "PBEsol": 0.58, "RPBE": 0.51}, "main_hops": [{"hop": 1, "between_forms": ["F", "C"], "atoms_that_move_A": [["Al", 2.84]], "Al_at_the_top": {"height_A": 1.0, "neighbours_A": {"Al": [2.72, 2.72, 2.73, 2.73, 2.97, 2.97, 3.18, 3.34, 3.35, 3.49, 3.53, 3.54]}, "next_atom_beyond_those_A": 3.97, "Voronoi_volume_A3": 21.5}, "top_over_its_two_ends_eV": {"r²SCAN": [0.23, 0.26]}, "top_over_the_lowest_form_eV": {"r²SCAN": 0.38}}, {"hop": 2, "between_forms": ["D", "E"], "atoms_that_move_A": [["Al", 2.71]], "Al_at_the_top": {"height_A": 0.99, "neighbours_A": {"Al": [2.7, 2.74, 2.74, 2.89, 2.9, 3.09, 3.1, 3.2, 3.21]}, "next_atom_beyond_those_A": 3.42, "Voronoi_volume_A3": 21.2}, "top_over_its_two_ends_eV": {"r²SCAN": [0.26, 0.25]}, "top_over_the_lowest_form_eV": {"r²SCAN": 0.38}}, {"hop": 3, "between_forms": ["E", "E"], "atoms_that_move_A": [["Al", 2.77]], "Al_at_the_top": {"height_A": 1.81, "neighbours_A": {"Al": [2.68, 2.7, 2.7, 2.73, 2.79, 2.93, 2.97, 3.05, 3.26]}, "next_atom_beyond_those_A": 3.44, "Voronoi_volume_A3": 19.7}, "top_over_its_two_ends_eV": {"r²SCAN": [0.27, 0.27]}, "top_over_the_lowest_form_eV": {"r²SCAN": 0.4}}, {"hop": 4, "between_forms": ["F", "E"], "atoms_that_move_A": [["Al", 2.7]], "Al_at_the_top": {"height_A": 0.79, "neighbours_A": {"Al": [2.68, 2.77, 2.77, 3.01, 3.01, 3.01, 3.02, 3.24, 3.25, 3.3, 3.3]}, "next_atom_beyond_those_A": 3.66, "Voronoi_volume_A3": 21.2}, "top_over_its_two_ends_eV": {"r²SCAN": [0.28, 0.3]}, "top_over_the_lowest_form_eV": {"r²SCAN": 0.43}}, {"hop": 5, "between_forms": ["C", "D"], "atoms_that_move_A": [["Al", 3.17]], "Al_at_the_top": {"height_A": 0.42, "neighbours_A": {"Al": [2.69, 2.69, 2.73, 2.74, 2.79, 2.96, 2.97]}, "next_atom_beyond_those_A": 3.33, "Voronoi_volume_A3": 21.0}, "top_over_its_two_ends_eV": {"r²SCAN": [0.37, 0.36]}, "top_over_the_lowest_form_eV": {"r²SCAN": 0.48}}], "lowest_route_along_[1-10]": {"hops_in_a_repeat": 1, "repeat_A": {"[1-10]": 2.82, "[11-1]": 0.0}, "highest_hop": 3, "migration_barrier_eV": {"r²SCAN": 0.4, "PBEsol": 0.35, "RPBE": 0.33}}, "lowest_route_along_[11-1]": {"hops_in_a_repeat": 4, "repeat_A": {"[1-10]": 0.0, "[11-1]": 6.92}, "highest_hop": 5, "migration_barrier_eV": {"r²SCAN": 0.48, "PBEsol": 0.49, "RPBE": 0.44}}}, {"defect": "the Al interstitial", "searched": {"PET-MAD": {"starts": 99, "forms": 6, "paths": 106}, "r²SCAN": {"forms": 4, "paths": 3, "further_tops_looked_at": 3}}, "forms": [{"form": "A", "Al_atom_farthest_off_a_site": {"height_A": 0.64, "neighbours_A": {"Al": [2.45, 2.51, 2.55, 2.69, 2.7, 2.72, 2.72, 2.73]}, "next_atom_beyond_those_A": 3.26, "Voronoi_volume_A3": 15.2, "from_the_nearest_Al_site_A": 1.86}, "host_atoms_well_off_their_sites": 1, "over_the_lowest_form_eV": {"r²SCAN": 0.0}}, {"form": "B", "Al_atom_farthest_off_a_site": {"height_A": 0.38, "neighbours_A": {"Al": [2.48, 2.49, 2.59, 2.63, 2.67, 2.7, 2.73, 2.81, 3.13, 3.15]}, "next_atom_beyond_those_A": 3.75, "Voronoi_volume_A3": 15.2, "from_the_nearest_Al_site_A": 1.96}, "host_atoms_well_off_their_sites": 1, "over_the_lowest_form_eV": {"r²SCAN": 0.17}}, {"form": "C", "Al_atom_farthest_off_a_site": {"height_A": 0.94, "neighbours_A": {"Al": [2.48, 2.53, 2.56, 2.71, 2.71, 2.75, 2.77, 2.85, 2.9]}, "next_atom_beyond_those_A": 3.71, "Voronoi_volume_A3": 16.2, "from_the_nearest_Al_site_A": 1.82}, "host_atoms_well_off_their_sites": 2, "over_the_lowest_form_eV": {"r²SCAN": 0.43}}, {"form": "D", "Al_atom_farthest_off_a_site": {"height_A": 0.67, "neighbours_A": {"Al": [2.48, 2.53, 2.57, 2.71, 2.75, 2.75, 2.75, 2.77, 2.83]}, "next_atom_beyond_those_A": 3.71, "Voronoi_volume_A3": 16.0, "from_the_nearest_Al_site_A": 2.03}, "host_atoms_well_off_their_sites": 2, "over_the_lowest_form_eV": {"r²SCAN": 0.54}}], "formation_energy_eV": {"r²SCAN": 0.91, "PBEsol": 0.81, "RPBE": 0.75}, "main_hops": [{"hop": 1, "between_forms": ["B", "B"], "atoms_that_move_A": [["Al", 0.58]], "Al_at_the_top": {"height_A": 0.38, "neighbours_A": {"Al": [2.48, 2.49, 2.59, 2.63, 2.67, 2.7, 2.73, 2.81, 3.13, 3.15]}, "next_atom_beyond_those_A": 3.75, "Voronoi_volume_A3": 15.2}, "top": "Its higher end, as no barrier was found between the two.", "top_over_its_two_ends_eV": {"r²SCAN": [0.0, 0.0]}, "top_over_the_lowest_form_eV": {"r²SCAN": 0.17}}, {"hop": 2, "between_forms": ["A", "B"], "atoms_that_move_A": [["Al", 2.0], ["Al", 1.94]], "Al_at_the_top": {"height_A": 0.23, "neighbours_A": {"Al": [2.53, 2.53, 2.56, 2.68, 2.7, 2.73, 2.75]}, "next_atom_beyond_those_A": 3.05, "Voronoi_volume_A3": 16.5}, "top_over_its_two_ends_eV": {"r²SCAN": [0.37, 0.2]}, "top_over_the_lowest_form_eV": {"r²SCAN": 0.37}}, {"hop": 3, "between_forms": ["A", "B"], "atoms_that_move_A": [["Al", 2.02], ["Al", 1.89]], "Al_at_the_top": {"height_A": 0.76, "neighbours_A": {"Al": [2.46, 2.55, 2.57, 2.65, 2.82, 2.82, 2.83, 2.85]}, "next_atom_beyond_those_A": 3.34, "Voronoi_volume_A3": 16.7}, "top_over_its_two_ends_eV": {"r²SCAN": [0.39, 0.22]}, "top_over_the_lowest_form_eV": {"r²SCAN": 0.39}}], "lowest_route_along_[1-10]": {"hops_in_a_repeat": 3, "repeat_A": {"[1-10]": 5.65, "[11-1]": 0.0}, "highest_hop": 2, "migration_barrier_eV": {"r²SCAN": 0.37, "PBEsol": 0.31, "RPBE": 0.29}}, "lowest_route_along_[11-1]": {"hops_in_a_repeat": 2, "repeat_A": {"[1-10]": 0.0, "[11-1]": 6.92}, "highest_hop": 3, "migration_barrier_eV": {"r²SCAN": 0.39, "PBEsol": 0.33, "RPBE": 0.3}}}], "result": {"in the perfect crystal": {"carried_in_r²SCAN_by": "the Al vacancy", "activation_energy_eV": {"r²SCAN": 1.52, "PBEsol": 1.39, "RPBE": 1.24}}, "along [1-10]": {"carried_in_r²SCAN_by": "the Al vacancy", "activation_energy_eV": {"r²SCAN": 0.98, "PBEsol": 0.93, "RPBE": 0.83}}, "along [11-1]": {"carried_in_r²SCAN_by": "the Al vacancy", "activation_energy_eV": {"r²SCAN": 1.07, "PBEsol": 1.08, "RPBE": 0.95}}, "easiest_direction_less_the_perfect_crystal_eV": {"r²SCAN": -0.53, "PBEsol": -0.46, "RPBE": -0.41}, "agreement": "The methods agree on the sign. In r²SCAN, PBEsol and RPBE the activation energy is lower along the boundary. They span 0.12 eV, or 23% of the largest.", "log10_rates": {"about": "The common logarithm of (kT/h) exp(−E/kT), per second, with that activation energy as E. The prefactor is assumed, and entropies and correlation are left out, so it may be off by a few powers of ten.", "at_100_C": {"easiest direction": {"r²SCAN": -0.3, "PBEsol": 0.3, "RPBE": 1.7, "spread": 2.0}, "perfect crystal": {"r²SCAN": -7.6, "PBEsol": -5.9, "RPBE": -3.9, "spread": 3.7}}, "at_400_C": {"easiest direction": {"r²SCAN": 5.8, "PBEsol": 6.2, "RPBE": 6.9, "spread": 1.1}, "perfect crystal": {"r²SCAN": 1.8, "PBEsol": 2.7, "RPBE": 3.9, "spread": 2.1}}}}, "structures": {"of": "the Al vacancy, at the boundary, relaxed in r²SCAN", "cell_A": [[5.6493, 6.9189, 0.0], [-5.6493, 6.9189, 0.0], [0.0, 0.0, 26.7754]], "boundary_at_z_A": 13.39, "symbols": "Al Al Al Al Al Al Al Al Al Al Al Al Al Al Al Al Al Al Al Al Al Al Al Al Al Al Al Al Al Al Al Al Al Al Al Al Al Al Al Al Al Al Al Al Al Al Al Al Al Al Al Al Al Al Al Al Al Al Al Al Al Al Al Al Al Al Al Al Al Al Al Al Al Al Al Al Al Al Al Al Al Al Al Al Al Al Al Al Al Al Al Al Al Al Al Al Al Al Al Al Al Al Al Al Al Al Al Al Al Al Al Al Al Al Al Al Al Al Al Al Al Al Al Al Al Al Al", "lowest_form_A": [[-0.71, 11.77, 0.65], [-2.12, 9.58, 1.68], [-2.12, 13.43, 25.64], [-0.71, 8.85, 26.27], [2.12, 4.85, 0.65], [0.71, 2.66, 1.68], [0.71, 6.51, 25.64], [2.12, 1.93, 26.27], [2.12, 11.77, 0.65], [0.71, 9.58, 1.68], [0.71, 13.43, 25.64], [2.12, 8.85, 26.27], [4.94, 11.77, 0.65], [3.53, 9.58, 1.68], [3.53, 13.43, 25.64], [4.94, 8.85, 26.27], [-0.71, 7.24, 2.22], [-2.12, 11.91, 3.16], [-0.7, 9.59, 4.06], [-2.12, 7.27, 4.77], [-0.71, 11.9, 5.62], [-2.12, 9.58, 6.47], [-0.71, 7.28, 7.27], [-2.13, 11.89, 8.08], [-0.72, 9.58, 8.9], [-2.14, 7.27, 9.76], [-0.72, 11.89, 10.52], [-2.13, 9.58, 11.33], [-0.72, 7.31, 12.29], [-2.11, 11.84, 12.98], [-2.11, 9.08, 14.04], [-2.11, 13.45, 15.52], [-0.72, 8.92, 16.46], [-2.1, 11.16, 17.37], [-0.72, 13.46, 18.1], [-2.13, 8.84, 18.96], [-0.72, 11.16, 19.82], [-2.12, 13.46, 20.61], [-0.71, 8.84, 21.42], [-2.12, 11.15, 22.26], [-0.7, 13.46, 23.1], [-2.12, 8.84, 23.86], [-0.7, 11.15, 24.7], [2.12, 0.32, 2.22], [0.71, 4.99, 3.15], [2.12, 2.67, 4.06], [0.71, 0.36, 4.77], [2.12, 4.98, 5.62], [0.7, 2.66, 6.47], [2.11, 0.36, 7.27], [0.7, 4.97, 8.07], [2.11, 2.66, 8.91], [0.69, 0.35, 9.76], [2.12, 4.97, 10.53], [0.69, 2.66, 11.33], [2.11, 0.38, 12.31], [0.68, 4.96, 12.9], [0.69, 2.07, 14.04], [2.08, 4.26, 15.09], [0.67, 6.62, 15.52], [2.09, 1.9, 16.5], [0.68, 4.24, 17.43], [2.1, 6.54, 18.11], [0.7, 1.91, 18.97], [2.12, 4.24, 19.81], [0.7, 6.54, 20.61], [2.12, 1.93, 21.42], [0.71, 4.23, 22.26], [2.12, 6.54, 23.1], [0.71, 1.92, 23.86], [2.12, 4.23, 24.7], [2.12, 7.24, 2.22], [0.71, 11.91, 3.16], [2.12, 9.59, 4.06], [0.7, 7.28, 4.77], [2.12, 11.9, 5.62], [0.7, 9.58, 6.47], [2.11, 7.27, 7.27], [0.69, 11.89, 8.08], [2.11, 9.58, 8.91], [0.7, 7.27, 9.76], [2.08, 11.89, 10.53], [0.69, 9.58, 11.33], [2.1, 7.29, 12.32], [0.65, 11.84, 12.99], [0.66, 9.07, 14.04], [2.11, 11.18, 15.1], [0.65, 13.44, 15.52], [2.1, 8.82, 16.5], [0.65, 11.16, 17.38], [2.1, 13.46, 18.1], [0.7, 8.84, 18.96], [2.1, 11.16, 19.81], [0.7, 13.46, 20.61], [2.11, 8.85, 21.41], [0.71, 11.15, 22.26], [2.12, 13.46, 23.09], [0.7, 8.84, 23.85], [2.12, 11.15, 24.7], [4.94, 7.24, 2.22], [3.53, 11.91, 3.16], [4.94, 9.59, 4.06], [3.53, 7.27, 4.77], [4.94, 11.9, 5.62], [3.52, 9.58, 6.47], [4.94, 7.27, 7.27], [3.52, 11.89, 8.07], [4.93, 9.58, 8.91], [3.52, 7.27, 9.76], [4.93, 11.89, 10.49], [3.52, 9.57, 11.33], [4.92, 7.27, 12.32], [3.52, 11.88, 12.9], [3.51, 8.99, 14.04], [4.92, 11.18, 15.09], [3.52, 13.54, 15.52], [4.92, 8.83, 16.51], [3.52, 11.16, 17.43], [4.92, 13.5, 18.08], [3.52, 8.83, 18.97], [4.93, 11.16, 19.83], [3.52, 13.46, 20.6], [4.94, 8.84, 21.42], [3.52, 11.15, 22.26], [4.94, 13.46, 23.1], [3.53, 8.84, 23.86], [4.95, 11.15, 24.69]], "top_of_the_easiest_route_A": [[-0.71, 11.77, 0.65], [-2.12, 9.58, 1.68], [-2.12, 13.43, 25.64], [-0.71, 8.85, 26.27], [2.12, 4.85, 0.65], [0.71, 2.66, 1.68], [0.71, 6.51, 25.64], [2.12, 1.93, 26.27], [2.12, 11.77, 0.65], [0.71, 9.58, 1.68], [0.71, 13.43, 25.64], [2.12, 8.85, 26.27], [4.94, 11.77, 0.65], [3.53, 9.58, 1.68], [3.53, 13.43, 25.64], [4.94, 8.85, 26.27], [-0.7, 7.24, 2.23], [-2.12, 11.9, 3.16], [-0.7, 9.57, 4.06], [-2.11, 7.26, 4.79], [-0.71, 11.88, 5.61], [-2.12, 9.56, 6.47], [-0.72, 7.25, 7.31], [-2.14, 11.86, 8.04], [-0.7, 9.56, 8.9], [-2.12, 7.3, 9.89], [-0.72, 11.88, 10.43], [-0.73, 7.03, 12.58], [-2.17, 11.74, 12.83], [-2.21, 9.01, 14.03], [-0.76, 11.2, 15.07], [-2.17, 13.52, 15.56], [-0.75, 8.85, 16.48], [-2.16, 11.15, 17.43], [-0.75, 13.47, 18.13], [-2.15, 8.83, 18.97], [-0.74, 11.15, 19.84], [-2.14, 13.46, 20.62], [-0.73, 8.85, 21.42], [-2.13, 11.16, 22.27], [-0.72, 13.46, 23.1], [-2.13, 8.84, 23.86], [-0.71, 11.15, 24.7], [2.12, 0.32, 2.22], [0.7, 4.98, 3.16], [2.12, 2.65, 4.06], [0.71, 0.34, 4.79], [2.11, 4.96, 5.62], [0.71, 2.65, 6.48], [2.12, 0.34, 7.28], [0.69, 4.96, 8.08], [2.13, 2.63, 8.93], [0.71, 0.32, 9.75], [2.1, 4.9, 10.48], [0.72, 2.56, 11.3], [2.1, 0.28, 12.36], [0.7, 4.76, 12.87], [0.65, 2.05, 14.03], [2.08, 4.27, 15.1], [0.65, 6.61, 15.47], [2.07, 1.92, 16.52], [0.66, 4.24, 17.43], [2.07, 6.55, 18.1], [0.67, 1.92, 18.98], [2.09, 4.24, 19.84], [0.68, 6.54, 20.61], [2.1, 1.93, 21.42], [0.69, 4.24, 22.27], [2.1, 6.54, 23.1], [0.7, 1.92, 23.86], [2.12, 4.23, 24.7], [2.12, 7.24, 2.23], [0.71, 11.9, 3.16], [2.12, 9.57, 4.06], [0.7, 7.26, 4.79], [2.12, 11.88, 5.61], [0.7, 9.56, 6.46], [2.1, 7.25, 7.28], [0.7, 11.86, 8.04], [2.09, 9.54, 8.92], [0.67, 7.32, 9.9], [2.09, 11.82, 10.47], [-1.11, 9.48, 11.58], [2.08, 7.2, 12.35], [0.64, 11.66, 12.77], [0.64, 9.03, 13.93], [2.04, 11.18, 15.07], [0.65, 13.52, 15.58], [2.06, 8.84, 16.5], [0.65, 11.15, 17.43], [2.08, 13.46, 18.11], [0.67, 8.83, 18.96], [2.08, 11.16, 19.83], [0.68, 13.46, 20.62], [2.09, 8.85, 21.42], [0.69, 11.16, 22.27], [2.11, 13.46, 23.1], [0.7, 8.84, 23.86], [2.12, 11.15, 24.7], [4.95, 7.24, 2.23], [3.53, 11.9, 3.16], [4.95, 9.57, 4.06], [3.53, 7.26, 4.79], [4.94, 11.88, 5.62], [3.52, 9.57, 6.48], [4.93, 7.25, 7.26], [3.52, 11.88, 8.07], [4.93, 9.54, 8.89], [3.49, 7.23, 9.76], [4.92, 11.86, 10.5], [3.49, 9.49, 11.3], [4.92, 7.2, 12.31], [3.44, 11.68, 12.86], [3.46, 8.98, 14.02], [4.89, 11.16, 15.08], [3.48, 13.51, 15.5], [4.89, 8.84, 16.52], [3.48, 11.16, 17.42], [4.9, 13.47, 18.08], [3.49, 8.84, 18.97], [4.91, 11.16, 19.83], [3.51, 13.46, 20.61], [4.92, 8.85, 21.42], [3.52, 11.16, 22.27], [4.93, 13.46, 23.1], [3.52, 8.84, 23.86], [4.94, 11.15, 24.7]]}, "run_times": ["search for forms and paths on the learned potential PET-MAD, 2 runs (127 to 129 atoms): 318 to 1,183 s each on 16 vCPUs (AMD EPYC).", "r²SCAN relaxations of forms, paths and saddles in the DFT code, 20 runs (107 to 129 atoms): 49 to 939 s each on 8 vCPUs (AMD EPYC, AMD EPYC 9755, Intel Xeon).", "search for forms and paths on the learned potential PET-MAD, 12 runs (107 to 129 atoms): 2 to 695 s each on 8 vCPUs (AMD EPYC, Intel Xeon).", "r²SCAN single point, with a search for lower electronic states, in the DFT code, 19 runs (127 to 129 atoms): 60 to 283 s each on 16 vCPUs (AMD EPYC, Intel Xeon).", "PBEsol stresses of the perfect crystal, for its lattice, in the DFT code (1 atoms): 4 s on 16 vCPUs (AMD EPYC).", "PBEsol single point, with a search for lower electronic states, in the DFT code, 7 runs (127 to 129 atoms): 49 to 203 s each on 16 vCPUs (AMD EPYC, AMD EPYC 9R45, Intel Xeon).", "RPBE stresses of the perfect crystal, for its lattice, in the DFT code (1 atoms): 4 s on 16 vCPUs (AMD EPYC).", "RPBE single point, with a search for lower electronic states, in the DFT code, 7 runs (127 to 129 atoms): 69 to 226 s each on 16 vCPUs (Intel Xeon).", "r²SCAN single point, with a search for lower electronic states, in the DFT code (128 atoms): 12 s on one H200.", "PBEsol single point, with a search for lower electronic states, in the DFT code (128 atoms): 16 s on one H200.", "RPBE single point, with a search for lower electronic states, in the DFT code (128 atoms): 12 s on one H200.", "r²SCAN single point, with a search for lower electronic states, in the DFT code, 5 runs (107 to 109 atoms): 74 to 95 s each on 8 vCPUs (AMD EPYC).", "PBEsol single point, with a search for lower electronic states, in the DFT code, 5 runs (107 to 109 atoms): 36 to 44 s each on 8 vCPUs (AMD EPYC).", "RPBE single point, with a search for lower electronic states, in the DFT code, 5 runs (107 to 109 atoms): 38 to 50 s each on 8 vCPUs (AMD EPYC)."]}